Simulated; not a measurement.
{"series": "Selective deposition: W(CO)₆ [hexacarbonyltungsten] on a layer of aniline on each surface", "what_changes": "the surface", "about": "These values are gathered from the members' own records, and the series may have further members that aren't given here. A pair of members is compared in the methods that have both. The methods disagree on it if two put it in opposite orders, each by more than any stated margin, and it's otherwise too close to tell if one is within that margin. Signs are counted likewise. A percentage is null where the mean size is within the margin. Agreement between methods doesn't show that they're right.", "quantities": [{"quantity": "the whole precursor's adsorption energy on the full layer, in eV", "methods_and_checks": ["Plane-wave PAW DFT on slabs in the DFT code. Learned potentials proposed the structures, r²SCAN+rVV10 converged them, and any other method is a single point on those. Energies have no zero-point terms. Each member has the fastest of its searched reactions, by transition-state theory at 250 °C and 10 Pa, so the sort can change along the series. A product can fall back until its by-product leaves, or until a further step uses it up, which is assumed to take a second. An H atom that splits off an arriving molecule on a metal is assumed not to return. The layer is one packing in a small periodic cell, on an ideal slab, and a missing molecule repeats in every cell. A real layer has a range of gaps, and boundaries and dirt, and can spread aside to make room. A co-reactant can also change it, as by hydrolysing a silane's remaining ligands. So these numbers don't say whether a real film grows. No barrier in a layer has been checked against a measurement. Forty cases on layers were searched again, from another seed and with twice the effort. In r²SCAN+rVV10, 76 bound states moved by 0.06 eV on average (5% of the binding), and three were lower by 0.2 to 0.9 eV. 126 reactions' tops moved by 0.15 eV (13% of their mean distance from the gas's level): 12 were lower by 0.2 to 1.3 eV, and 14 higher by 0.2 to 1.0. So the fastest rate at 250 °C moved over a hundredfold on 17 of 75 faces. Both searches share their potentials and their rules for sites, and can miss the same path. These are calculated steps on ideal slabs, and no forecast of whether or where a film grows, even where the methods agree. A rule that we built on such steps called 22 of 50 published cases of selective deposition rightly (44%), where always saying “no selectivity” gets 25."], "members": [{"member": "amorphous Al₂O₃ with 7.2 OH per nm²", "r²SCAN+rVV10": -0.35, "rev-vdW-DF2": -0.3, "optB88-vdW": -0.48, "HSE06-D3(BJ)": -0.43, "ωB97M-V": -0.4}, {"member": "bare TiN(100)", "r²SCAN+rVV10": -0.32, "rev-vdW-DF2": -0.24, "optB88-vdW": -0.42}, {"member": "bare W(110)", "r²SCAN+rVV10": -0.63, "rev-vdW-DF2": -0.5, "optB88-vdW": -0.71}], "agreement": {"margin": 0.1, "all methods": {"on_each_member's_sign": {"agree": 3, "disagree": 0}, "on_each_pair's_order": {"agree": 2, "disagree": 0, "too_close_to_tell": 1}}, "rev-vdW-DF2 against r²SCAN+rVV10": {"on_each_member's_sign": {"agree": 3, "disagree": 0}, "on_each_pair's_order": {"agree": 2, "disagree": 0, "too_close_to_tell": 1}, "mean_difference": 0.0867, "mean_absolute_difference_as_percent_of_the_mean_size": 20.0, "mean_absolute_difference_in_changes_between_members_as_percent_of_their_mean_size": 25.8}, "optB88-vdW against r²SCAN+rVV10": {"on_each_member's_sign": {"agree": 3, "disagree": 0}, "on_each_pair's_order": {"agree": 2, "disagree": 0, "too_close_to_tell": 1}, "mean_difference": -0.103, "mean_absolute_difference_as_percent_of_the_mean_size": 23.8, "mean_absolute_difference_in_changes_between_members_as_percent_of_their_mean_size": 16.1}}}, {"quantity": "the energy of the fastest reaction's top on the full layer, from the reactants, in eV", "methods_and_checks": ["Plane-wave PAW DFT on slabs in the DFT code. Learned potentials proposed the structures, r²SCAN+rVV10 converged them, and any other method is a single point on those. Energies have no zero-point terms. Each member has the fastest of its searched reactions, by transition-state theory at 250 °C and 10 Pa, so the sort can change along the series. A product can fall back until its by-product leaves, or until a further step uses it up, which is assumed to take a second. An H atom that splits off an arriving molecule on a metal is assumed not to return. The layer is one packing in a small periodic cell, on an ideal slab, and a missing molecule repeats in every cell. A real layer has a range of gaps, and boundaries and dirt, and can spread aside to make room. A co-reactant can also change it, as by hydrolysing a silane's remaining ligands. So these numbers don't say whether a real film grows. No barrier in a layer has been checked against a measurement. Forty cases on layers were searched again, from another seed and with twice the effort. In r²SCAN+rVV10, 76 bound states moved by 0.06 eV on average (5% of the binding), and three were lower by 0.2 to 0.9 eV. 126 reactions' tops moved by 0.15 eV (13% of their mean distance from the gas's level): 12 were lower by 0.2 to 1.3 eV, and 14 higher by 0.2 to 1.0. So the fastest rate at 250 °C moved over a hundredfold on 17 of 75 faces. Both searches share their potentials and their rules for sites, and can miss the same path. These are calculated steps on ideal slabs, and no forecast of whether or where a film grows, even where the methods agree. A rule that we built on such steps called 22 of 50 published cases of selective deposition rightly (44%), where always saying “no selectivity” gets 25."], "members": [{"member": "amorphous Al₂O₃ with 7.2 OH per nm²", "note": "[C₆H₆N]* + W(CO)₆ → [C₆H₆N]W(CO)₅* + CO, where the inhibitor's group is in square brackets. Its top is a constrained structure, and no saddle.", "r²SCAN+rVV10": 4.48, "rev-vdW-DF2": 4.74, "optB88-vdW": 4.48, "HSE06-D3(BJ)": 4.68, "ωB97M-V": 4.48}, {"member": "bare TiN(100)", "note": "W(CO)₆ → W(CO)₅* + CO*.", "r²SCAN+rVV10": 2.06, "rev-vdW-DF2": 2.18, "optB88-vdW": 1.87}], "agreement": {"margin": 0.1, "all methods": {"on_each_member's_sign": {"agree": 2, "disagree": 0}, "on_each_pair's_order": {"agree": 1, "disagree": 0}}, "rev-vdW-DF2 against r²SCAN+rVV10": {"on_each_member's_sign": {"agree": 2, "disagree": 0}, "on_each_pair's_order": {"agree": 1, "disagree": 0}, "mean_difference": 0.19, "mean_absolute_difference_as_percent_of_the_mean_size": 5.8, "mean_absolute_difference_in_changes_between_members_as_percent_of_their_mean_size": 5.8}, "optB88-vdW against r²SCAN+rVV10": {"on_each_member's_sign": {"agree": 2, "disagree": 0}, "on_each_pair's_order": {"agree": 1, "disagree": 0}, "mean_difference": -0.095, "mean_absolute_difference_as_percent_of_the_mean_size": 2.9, "mean_absolute_difference_in_changes_between_members_as_percent_of_their_mean_size": 7.9}}}, {"quantity": "the whole precursor's adsorption energy on the layer with one molecule missing, in eV", "methods_and_checks": ["Plane-wave PAW DFT on slabs in the DFT code. Learned potentials proposed the structures, r²SCAN+rVV10 converged them, and any other method is a single point on those. Energies have no zero-point terms. Each member has the fastest of its searched reactions, by transition-state theory at 250 °C and 10 Pa, so the sort can change along the series. A product can fall back until its by-product leaves, or until a further step uses it up, which is assumed to take a second. An H atom that splits off an arriving molecule on a metal is assumed not to return. The layer is one packing in a small periodic cell, on an ideal slab, and a missing molecule repeats in every cell. A real layer has a range of gaps, and boundaries and dirt, and can spread aside to make room. A co-reactant can also change it, as by hydrolysing a silane's remaining ligands. So these numbers don't say whether a real film grows. No barrier in a layer has been checked against a measurement. Forty cases on layers were searched again, from another seed and with twice the effort. In r²SCAN+rVV10, 76 bound states moved by 0.06 eV on average (5% of the binding), and three were lower by 0.2 to 0.9 eV. 126 reactions' tops moved by 0.15 eV (13% of their mean distance from the gas's level): 12 were lower by 0.2 to 1.3 eV, and 14 higher by 0.2 to 1.0. So the fastest rate at 250 °C moved over a hundredfold on 17 of 75 faces. Both searches share their potentials and their rules for sites, and can miss the same path. These are calculated steps on ideal slabs, and no forecast of whether or where a film grows, even where the methods agree. A rule that we built on such steps called 22 of 50 published cases of selective deposition rightly (44%), where always saying “no selectivity” gets 25."], "members": [{"member": "amorphous Al₂O₃ with 7.2 OH per nm²", "r²SCAN+rVV10": -0.48, "rev-vdW-DF2": -0.42, "optB88-vdW": -0.63, "HSE06-D3(BJ)": -0.6}, {"member": "bare TiN(100)", "r²SCAN+rVV10": -0.64, "rev-vdW-DF2": -0.49, "optB88-vdW": -0.76}, {"member": "bare W(110)", "r²SCAN+rVV10": -0.63, "rev-vdW-DF2": -0.49, "optB88-vdW": -0.68}], "agreement": {"margin": 0.1, "all methods": {"on_each_member's_sign": {"agree": 3, "disagree": 0}, "on_each_pair's_order": {"agree": 0, "disagree": 0, "too_close_to_tell": 3}}, "rev-vdW-DF2 against r²SCAN+rVV10": {"on_each_member's_sign": {"agree": 3, "disagree": 0}, "on_each_pair's_order": {"agree": 0, "disagree": 0, "too_close_to_tell": 3}, "mean_difference": 0.117, "mean_absolute_difference_as_percent_of_the_mean_size": 20.0, "mean_absolute_difference_in_changes_between_members_as_percent_of_their_mean_size": 56.3}, "optB88-vdW against r²SCAN+rVV10": {"on_each_member's_sign": {"agree": 3, "disagree": 0}, "on_each_pair's_order": {"agree": 1, "disagree": 0, "too_close_to_tell": 2}, "mean_difference": -0.107, "mean_absolute_difference_as_percent_of_the_mean_size": 18.3, "mean_absolute_difference_in_changes_between_members_as_percent_of_their_mean_size": 62.5}}}, {"quantity": "the energy of the fastest reaction's top on the layer with one molecule missing, from the reactants, in eV", "methods_and_checks": ["Plane-wave PAW DFT on slabs in the DFT code. Learned potentials proposed the structures, r²SCAN+rVV10 converged them, and any other method is a single point on those. Energies have no zero-point terms. Each member has the fastest of its searched reactions, by transition-state theory at 250 °C and 10 Pa, so the sort can change along the series. A product can fall back until its by-product leaves, or until a further step uses it up, which is assumed to take a second. An H atom that splits off an arriving molecule on a metal is assumed not to return. The layer is one packing in a small periodic cell, on an ideal slab, and a missing molecule repeats in every cell. A real layer has a range of gaps, and boundaries and dirt, and can spread aside to make room. A co-reactant can also change it, as by hydrolysing a silane's remaining ligands. So these numbers don't say whether a real film grows. No barrier in a layer has been checked against a measurement. Forty cases on layers were searched again, from another seed and with twice the effort. In r²SCAN+rVV10, 76 bound states moved by 0.06 eV on average (5% of the binding), and three were lower by 0.2 to 0.9 eV. 126 reactions' tops moved by 0.15 eV (13% of their mean distance from the gas's level): 12 were lower by 0.2 to 1.3 eV, and 14 higher by 0.2 to 1.0. So the fastest rate at 250 °C moved over a hundredfold on 17 of 75 faces. Both searches share their potentials and their rules for sites, and can miss the same path. These are calculated steps on ideal slabs, and no forecast of whether or where a film grows, even where the methods agree. A rule that we built on such steps called 22 of 50 published cases of selective deposition rightly (44%), where always saying “no selectivity” gets 25."], "members": [{"member": "amorphous Al₂O₃ with 7.2 OH per nm²", "note": "[C₆H₆N]* + W(CO)₆ → [C₆H₆N]W(CO)₅* + CO, where the inhibitor's group is in square brackets.", "r²SCAN+rVV10": 1.35, "rev-vdW-DF2": 1.61, "optB88-vdW": 1.2, "HSE06-D3(BJ)": 1.39}, {"member": "bare TiN(100)", "note": "[C₆H₆N]* + W(CO)₆ → [C₆H₆N]W(CO)₅* + CO, where the inhibitor's group is in square brackets.", "r²SCAN+rVV10": 1.38, "rev-vdW-DF2": 1.69, "optB88-vdW": 1.27}, {"member": "bare W(110)", "note": "W(CO)₆ → W(CO)₅* + CO*. Its top is a constrained structure, and no saddle. Somewhere on its path other bonds changed too, or an inhibitor was pushed up.", "r²SCAN+rVV10": -0.51, "rev-vdW-DF2": -0.42, "optB88-vdW": -0.58}], "agreement": {"margin": 0.1, "all methods": {"on_each_member's_sign": {"agree": 3, "disagree": 0}, "on_each_pair's_order": {"agree": 2, "disagree": 0, "too_close_to_tell": 1}}, "rev-vdW-DF2 against r²SCAN+rVV10": {"on_each_member's_sign": {"agree": 3, "disagree": 0}, "on_each_pair's_order": {"agree": 2, "disagree": 0, "too_close_to_tell": 1}, "mean_difference": 0.22, "mean_absolute_difference_as_percent_of_the_mean_size": 20.4, "mean_absolute_difference_in_changes_between_members_as_percent_of_their_mean_size": 11.6}, "optB88-vdW against r²SCAN+rVV10": {"on_each_member's_sign": {"agree": 3, "disagree": 0}, "on_each_pair's_order": {"agree": 2, "disagree": 0, "too_close_to_tell": 1}, "mean_difference": -0.11, "mean_absolute_difference_as_percent_of_the_mean_size": 10.2, "mean_absolute_difference_in_changes_between_members_as_percent_of_their_mean_size": 4.2}}}]}